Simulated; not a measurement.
{"reaction": "CuI + HN(CH3)2 → Cu(N(CH3)2) + HI", "what": "Protolysis in the gas: the N(CH3)2 of HN(CH3)2 takes the place of I on Cu, and that leaves with its H.", "about": "One reaction of two uncharged molecules in the gas. The first is a precursor for atomic layer or chemical vapour deposition, a fragment of one or the product of its earlier exchanges, and the other a co-reactant, etchant, by-product or radical that it may meet. Such reactions run where doses overlap, and are only analogues of those on a surface. The reaction was listed by rule, so the same pair may react faster in another way, and its molecules may never have been made. Each is taken as a monomer, though some, such as BH3 and many of Al's, dimerise. Formulas show which atoms are joined, and no multiple bonds.", "method": {"program": "PySCF 2.15.1, in Gaussian basis sets with density fitting. Elements beyond Kr have scalar-relativistic core potentials, and lighter ones no relativity.", "search": "The learned potential OrbMol-v2 searched each molecule's shapes, conformers and spins. It sought the path from random guesses with the bonds half made, and by drawing the free molecules together, and followed each saddle down on both sides. Isomers of one complex are taken to interconvert freely.", "structures": "The lowest few forms of each molecule and the lowest path's saddles were relaxed in ωB97X-D3(BJ), in def2-TZVP with def2-SVP on C and H. So were that path's intermediates, and the reactants' complex and the deepest one where the potential binds them by over 34 kJ/mol, in one whole spin. That functional also gave the harmonic vibrations (by finite differences), the dipoles, the Mayer bond orders and the Hirshfeld charges, whose free atoms are spherical, spin-restricted Hartree–Fock ones.", "energies": "Single points on those structures in def2-TZVPD, with no counterpoise correction. ωB97M-V is the main method, and each molecule has the spin that is lowest in it. Open shells are unrestricted, and so is a singlet saddle, pair's complex or molecule with a partly filled d shell, where ωB97X-D3(BJ) finds that lower. Those states were tested for stability only in that functional, from which the others start. The d⁰ molecules of Cr, Ru and Os were tested too, unless a doubt says otherwise, but are taken as open shells only where all four functionals prefer that by 8 kJ/mol or more, since exact exchange favours it. Other singlet molecules are restricted and untested. r²SCAN has no exact exchange, and usually puts barriers too low. Spin–orbit coupling is left out, but for the levels of free O, OH and halogen atoms, which are from separate first-order PBE0 runs in our DFT code.", "CCSD(T)": "On restricted Hartree–Fock orbitals with a frozen core, in def2-TZVPP, plus MP2's change on going to def2-QZVPP. It isn't extrapolated to a complete basis. Transition metals' outer s and p shells, and the d shells of Ga to Br and In to I, are correlated in these valence bases with no counterpoise correction, which overbinds their saddles and complexes (by up to 26 kJ/mol, or 39%, in a few tests in MP2).", "thermal_terms": "Ideal gases at 1 bar, of rigid rotors with unscaled harmonic vibrations, each in one conformer. The entropy of modes under about 100 cm⁻¹ is damped by Grimme's formula. All the methods share these terms.", "rates": "Transition-state theory from the free reactants over each saddle, with Eckart's tunnelling. That is in series with their meeting, as hard spheres 5 Å across, and with the products' parting, by detailed balance with such a meeting (or for a single product, with its falling apart at kT/h). They're forward rates, in the limit of high pressure, with any complex in a steady state. An error of 10 kJ/mol changes one eightfold at 300 °C. The shared entropies' error can be tenfold too, and isn't in the spread."}, "known_errors": ["Against measurements on small molecules, ωB97M-V missed three of our five marks. Its reaction enthalpies are off by 7 kJ/mol on average (8%) in 27 cases with no transition metal, which passed, and by 20 (24%) in 14 with one, which missed. Its 16 rates of abstraction are off threefold on average, which passed. Its 12 other rates are off twentyfold, and their changes between like cases by 106%, which missed. The worst are its only two of transition metals: Ti(NMe2)4 with NH3 is ten million times too slow, for no known reason, and Fe(CO)4 with H2, which changes spin, 20,000 times too fast. Its 20 activation energies are off by 7 kJ/mol (42%), which missed. In that order CCSD(T), which lacks that Ti case, is off by 6%, 16%, elevenfold, eightfold and 21%. Four more cases have no calculated rate. Nearly all the rates are of silanes and germanes, and none is of Mo, W, Ru, Rh or Ir, nor of an exchange between centres, a silylation, an addition to an oxo or a transfer of O.", "In 47 random cases with a rate, most of them small, a separate search from other random starts gave one over ten times higher in 1 (2%), by 300,000 times, and over ten times lower in 2.", "DFT refines only the potential's lowest saddle for a stage, unless that fails. "], "molecules": {"CuI": {"spin": "singlet", "reacting_bonds": ["Cu–I 2.37 Å, order 1.04"], "charges_e": ["Cu +0.36"], "dipole_D": 5.15, "symmetry_number": 1}, "HN(CH3)2": {"spin": "singlet", "reacting_bonds": ["H–N 1.01 Å, order 0.98"], "dipole_D": 1.07, "symmetry_number": 1}, "Cu(N(CH3)2)": {"spin": "singlet", "reacting_bonds": ["Cu–N 1.83 Å, order 0.94"], "charges_e": ["Cu +0.36"], "dipole_D": 3.36, "symmetry_number": 1}, "HI": {"spin": "singlet", "reacting_bonds": ["H–I 1.61 Å, order 0.99"], "dipole_D": 0.51, "symmetry_number": 1}}, "reaction_enthalpy_at_298_K_kJ_mol": {"ωB97M-V": 193.0, "PW6B95-D3(BJ)": 193.5, "PBE0-D3(BJ)": 191.8, "r²SCAN-D4": 170.0, "CCSD(T)": 181.0, "range": "23.5 kJ/mol, 13% of their mean size", "signs": "agree"}, "of_which_zero_point_kJ_mol": -18.7, "reaction_entropy_at_298_K_J_mol_K": -3.9, "ωB97M-V_reaction_free_energy_at_1_bar_kJ_mol": {"100 °C": 194.4, "200 °C": 194.5, "300 °C": 194.5, "400 °C": 194.3}, "paths": [{"whole_spin": "singlet", "tries": 64, "path": "The lowest found. A lower one may exist.", "stages": [{"no_barrier": "On the potential the free products can fall together into the reactants' complex with no barrier. ωB97X-D3(BJ) single points at 24 places on that approach, from +2 to -403 kJ/mol over those molecules in their lowest spins, show none over 4 kJ/mol, though one between two of them wouldn't show, and that functional and basis tend to bind more than ωB97M-V does."}], "lowest_complexes_found": [{"what": "the reactants' complex", "enthalpy_over_the_free_reactants_at_298_K_kJ_mol": {"ωB97M-V": -155.4, "PW6B95-D3(BJ)": -148.7, "PBE0-D3(BJ)": -157.4, "r²SCAN-D4": -177.2, "range": "28.5 kJ/mol, 18% of their mean size", "signs": "agree"}, "entropy_at_298_K_J_mol_K": -148.4, "parting": ["Cu–I 2.38 Å, order 1.04", "H–N 1.02 Å, order 0.95"], "forming": ["Cu–N 1.98 Å, order 0.48", "H–I 4.74 Å, order 0.00"], "charge_on_the_first_reactants_atoms_e": -0.24}]}], "rates": {"no_saddle": "The methods enter only by the reaction's free energy, so their agreement says nothing of the rate's error.", "°C": [100, 200, 300, 400], "log10_rate_constant_cm3_per_molecule_and_s": {"ωB97M-V": [-36.7, -31.0, -27.2, -24.5], "PW6B95-D3(BJ)": [-36.8, -31.0, -27.2, -24.5], "PBE0-D3(BJ)": [-36.6, -30.8, -27.1, -24.4], "r²SCAN-D4": [-33.5, -28.4, -25.1, -22.7], "CCSD(T)": [-35.1, -29.6, -26.1, -23.6], "range": [3.3, 2.6, 2.1, 1.8]}, "ωB97M-V_log10_chance_per_collision": [-27.3, -21.6, -17.8, -15.2], "ωB97M-V_limited_at_300_°C_by": "the products' parting, so this is only a ceiling, and the need to line up can make the real rate far lower"}, "doubts": ["Some of these results are doubtful; see the notes after them."], "notes_on_the_results": {"doubts": ["At 100 °C and 1 bar a complex's free energy in ωB97M-V is 99 kJ/mol under both the free reactants' and the products'. So once collisions have cooled it the pair can be held there, and the products may come far more slowly than this rate, which counts only free reactants."]}, "run_times": ["search over shapes, conformers and spins, with the learned potential OrbMol-v2, 4 runs (2 to 10 atoms): 7 to 25 s each on 4 vCPUs (AMD EPYC, Intel Xeon).", "ωB97X-D3(BJ) relaxations and vibrations, and single points in four functionals, in PySCF (2 atoms): 67 s on 16 vCPUs (AMD EPYC).", "ωB97X-D3(BJ) relaxations and vibrations, and single points in four functionals, in PySCF, 2 runs (2 to 10 atoms): 11 to 95 s each on 4 vCPUs (AMD EPYC).", "ωB97X-D3(BJ) relaxations and vibrations, and single points in four functionals, in PySCF (10 atoms): 238 s on 8 vCPUs (AMD EPYC).", "search for a reaction's path, with the learned potential OrbMol-v2 (12 atoms): 202 s on 16 vCPUs (AMD EPYC).", "ωB97X-D3(BJ) single points along a path, in PySCF (12 atoms): 629 s on 8 vCPUs (AMD EPYC).", "ωB97X-D3(BJ) relaxation of a complex, its vibrations, and single points in four functionals, in PySCF (12 atoms): 481 s on 8 vCPUs (AMD EPYC).", "CCSD(T) in a triple-zeta basis, and MP2 in that and a quadruple-zeta one, in PySCF, 3 runs (2 to 10 atoms): 5 to 91 s each on 4 vCPUs (AMD EPYC).", "CCSD(T) in a triple-zeta basis, and MP2 in that and a quadruple-zeta one, in PySCF (10 atoms): 1,510 s on 8 vCPUs (AMD EPYC)."]}